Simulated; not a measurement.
{"title": "The binding of Pt–Pt pairs in NiSi", "host": {"structure": "MnP type", "space_group": "Pnma (62)", "sites_in_the_supercell": 96, "its_shortest_side_Å": 11.1}, "method": "Plane-wave PAW DFT in VASP 6.6.1, at 0 K and with no zero-point energy, in one periodic supercell of the ideal crystal. The learned potential PET-MAD proposed starts, and r²SCAN relaxed them. PBEsol and RPBE are single points on those structures, scaled to each one's own volume, and might themselves prefer others. All three share r²SCAN's corrections for a denser k-mesh and for elastic images. Relaxations were at a fixed lattice, at 420 eV on a 3×3×3 Γ-centred mesh. The pairs' began shaken, and any symmetry that they nearly ended with was then made exact. The guests' values are from final single points at 500 eV, on a 4×4×4 shifted mesh, with Gaussian smearing of 0.2 eV extrapolated to none. The denser mesh is 6×6×6 shifted, with r²SCAN's density held, so VASP warns of its stress and forces, which aren't used. The ratios of the host's axes are r²SCAN's in our DFT code, another code. The potential relaxed 25 placings of the pair, and r²SCAN 4 of those: the nearest few, and the potential's lowest. So a lower form, or a bound one further apart, can have been missed. Sites are compared without the correction for images, in the limit where the host is rich in Si, and another composition can favour another site. No run with a guest had spin.", "definitions": "A binding energy is the total energy of the two lone guests' cells, less that of the pair's cell and the perfect one, so it's positive where they attract. It's corrected for each cell's elastic energy with its periodic images, by point dipoles in an anisotropic continuum, from r²SCAN's stresses and stiffness in all three methods. Each guest is on the site that r²SCAN found lowest for it alone, of those listed as tried, and may shift in a pair. Only the lowest place of each sort is given, and another, such as a second kind of void, can lie within 0.03 eV. The host lacks only the atoms that the guests replace. No further vacancy, antisite or third guest takes part, and nothing precipitates, though any of those may lie far lower. Spins are collinear, with no spin–orbit coupling. A relaxation volume is that by which the free crystal would swell, and a moment is that in the atom's own sphere. A guest's neighbours are the host's atoms up to 0.35 Å beyond its nearest. A lone guest's offset of under 0.1 Å from its site may only be left from a shaken start.", "lab_check": "Pairs in compounds haven't been checked against measurements.", "known_errors": "The cell's size is probably the largest error. Going from 108 to 256 atoms moved r²SCAN's binding energy of the closest pair by 0.004 eV (2%) for Al–Al in Cu and 0.005 (10%) for Cu–Cu in Al, but by 0.08 (48%) for Ti–O in Al, whose greatest fell by 0.06 (60%). So one of under about 0.1 eV may be the cell's, even where the methods agree. Relaxing at the coarser settings can leave 0.02 eV, which is 20% of a weak binding of 0.1 eV. In five cases, denser meshes moved r²SCAN's by up to 0.024 eV (at most 14% of a case's largest), and the other two methods', with the shared correction, by up to 0.04 (at most 42%). In two, a higher cutoff with harder datasets moved them by up to 0.008 eV (5%). Those tests moved a lone guest's relaxation volume by up to 1.3 Å³ (20%). A harder search with the same potential, from another seed, found no lower pair in 6 of 6 cases. All these tests were in Al or Cu, but for one of the self-consistent mesh in Mo. Halving the smearing moves a binding energy by 0.005 eV on average (5% of a weak one), and by up to 0.025. No second code has repeated these values.", "host's_volume_per_atom_Å³": {"r²SCAN": 11.9, "PBEsol": 11.84, "RPBE": 12.47}, "lone_guests_in_r²SCAN": {"Pt": {"site": "in place of Ni", "other_sites_tried_eV_above_it": {"in place of Si": 2.3, "started between the sites, but a host atom then left its own site": 1.84}, "neighbours_Å": "1 Si at 2.36, 2 Si at 2.40, 3 Si at 2.48, 1 Ni at 2.65, 1 Ni at 2.69", "off_its_site_Å": 0.03, "Bader_charge": -1.63, "relaxation_volume_Å³": 7.1, "principal_elastic_dipoles_eV": [7.5, 7.9, 8.6]}}, "pairs": [{"distance_Å": 2.74, "binding_energy_eV": {"r²SCAN": -0.047, "PBEsol": -0.031, "RPBE": -0.042}, "of_which_the_corrections_eV": {"for_images": 0.027, "to_the_densest_mesh": 0.0}, "r²SCAN": {"their_sites'_distance_Å": 2.65, "shared_neighbours": 3, "change_in_relaxation_volume_Å³": -0.1, "host's_largest_move_Å": 0.17, "first Pt": {"neighbours_Å": "1 Si at 2.41, 2 Si at 2.44, 2 Si at 2.46, 1 Si at 2.48, 1 Ni at 2.66, 2 Ni at 2.74", "off_its_site_Å": 0.02, "Bader_charge": -1.48}, "second Pt": {"neighbours_Å": "1 Si at 2.33, 2 Si at 2.39, 1 Si at 2.54, 2 Si at 2.55, 1 Ni at 2.62", "off_its_site_Å": 0.08, "Bader_charge": -1.52}}}, {"distance_Å": 2.82, "binding_energy_eV": {"r²SCAN": -0.028, "PBEsol": -0.031, "RPBE": -0.023}, "of_which_the_corrections_eV": {"for_images": 0.026, "to_the_densest_mesh": 0.001}, "r²SCAN": {"their_sites'_distance_Å": 2.69, "shared_neighbours": 2, "change_in_relaxation_volume_Å³": 0.1, "host's_largest_move_Å": 0.14, "first Pt": {"neighbours_Å": "1 Si at 2.37, 1 Si at 2.39, 1 Si at 2.40, 1 Si at 2.46, 1 Si at 2.47, 1 Si at 2.54, 1 Ni at 2.66, 1 Ni at 2.69", "off_its_site_Å": 0.07, "Bader_charge": -1.58}, "second Pt": {"neighbours_Å": "1 Si at 2.37, 1 Si at 2.39, 1 Si at 2.40, 1 Si at 2.46, 1 Si at 2.47, 1 Si at 2.54, 1 Ni at 2.66, 1 Ni at 2.69", "off_its_site_Å": 0.07, "Bader_charge": -1.58}}}, {"distance_Å": 3.41, "binding_energy_eV": {"r²SCAN": -0.005, "PBEsol": 0.002, "RPBE": 0.003}, "of_which_the_corrections_eV": {"for_images": 0.031, "to_the_densest_mesh": 0.001}, "r²SCAN": {"their_sites'_distance_Å": 3.34, "shared_neighbours": 2, "change_in_relaxation_volume_Å³": 0.0, "host's_largest_move_Å": 0.12, "first Pt": {"neighbours_Å": "1 Si at 2.36, 1 Si at 2.39, 1 Si at 2.40, 1 Si at 2.47, 1 Si at 2.48, 1 Si at 2.50, 1 Ni at 2.67, 1 Ni at 2.69", "off_its_site_Å": 0.04, "Bader_charge": -1.61}, "second Pt": {"neighbours_Å": "1 Si at 2.36, 1 Si at 2.39, 1 Si at 2.40, 1 Si at 2.47, 1 Si at 2.48, 1 Si at 2.50, 1 Ni at 2.67, 1 Ni at 2.69", "off_its_site_Å": 0.04, "Bader_charge": -1.61}}}, {"distance_Å": 3.88, "binding_energy_eV": {"r²SCAN": -0.017, "PBEsol": -0.018, "RPBE": -0.008}, "of_which_the_corrections_eV": {"for_images": 0.023, "to_the_densest_mesh": 0.001}, "r²SCAN": {"their_sites'_distance_Å": 3.85, "shared_neighbours": 2, "change_in_relaxation_volume_Å³": 0.4, "host's_largest_move_Å": 0.13, "first Pt": {"neighbours_Å": "1 Si at 2.36, 1 Si at 2.39, 1 Si at 2.40, 1 Si at 2.46, 2 Si at 2.48, 1 Ni at 2.67, 1 Ni at 2.70", "off_its_site_Å": 0.03, "Bader_charge": -1.64}, "second Pt": {"neighbours_Å": "1 Si at 2.36, 1 Si at 2.39, 1 Si at 2.40, 1 Si at 2.46, 2 Si at 2.48, 1 Ni at 2.67, 1 Ni at 2.70", "off_its_site_Å": 0.03, "Bader_charge": -1.64}}}], "greatest_binding_energy_of_these_eV": {"r²SCAN": -0.005, "PBEsol": 0.002, "RPBE": 0.003}, "the_methods'_agreement": {"r²SCAN's_lowest_form_within_0.15_Å_of_the_closest": "repels in r²SCAN, PBEsol and RPBE", "each_method's_lowest_form": "is within 0.02 eV of no binding in r²SCAN, PBEsol and RPBE", "methods_that_prefer_another_form_than_r²SCAN's_by_over_0.02_eV": "none"}, "atoms_near_r²SCAN's_lowest_pair_Å": "Pt 0.00 0.00 0.00; Pt 0.00 -3.41 0.00; Si -1.74 -0.03 -1.60; Si -1.74 -3.38 -1.60; Si -0.97 1.74 1.33; Si -0.97 -5.15 1.33; Si -0.99 -1.70 1.37; Si 1.68 1.69 -0.64; Si 1.68 -5.10 -0.64; Si 0.94 -0.03 2.29; Si 0.94 -3.37 2.29; Si 1.71 -1.70 -0.66; Ni -2.58 -0.03 0.68; Ni -2.58 -3.38 0.68; Ni 2.60 -0.03 0.68; Ni 2.60 -3.38 0.68; Ni -0.06 1.67 -2.14; Ni -0.06 -5.08 -2.14; Ni -0.06 -1.70 -2.16; Ni 0.03 3.33 -0.02; Ni 0.03 -6.74 -0.02", "run_times": ["a reference's energy against its size, by r²SCAN in VASP, 3 runs (4 to 8 atoms): 200 to 847 s each on 32 vCPUs (AMD EPYC).", "a reference's energy against its size, by PBEsol in VASP (8 atoms): 581 s on 32 vCPUs (AMD EPYC).", "a reference's energy against its size, by RPBE in VASP (8 atoms): 678 s on 32 vCPUs (AMD EPYC).", "a relaxation by r²SCAN at the quick settings, in VASP, 10 runs (96 to 97 atoms): 2,477 to 9,835 s each on 32 vCPUs (AMD EPYC, Intel Xeon).", "the strained host, for its stiffness, by r²SCAN in VASP, 6 runs (8 atoms): 1,081 to 1,292 s each on 32 vCPUs (AMD EPYC).", "tests of the perfect cell for a distortion and a moment, by r²SCAN in VASP (96 atoms): 10,578 s on 32 vCPUs (AMD EPYC).", "a single point by r²SCAN at the final settings, and on a denser mesh with its density held, in VASP, 8 runs (96 to 97 atoms): 3,361 to 11,935 s each on 32 vCPUs (AMD EPYC, Intel Xeon).", "a search with the learned potential PET-MAD, 5 runs: 50 to 223 s each on 8 vCPUs (AMD EPYC).", "a single point by PBEsol at the final settings, in VASP, 6 runs (96 atoms): 637 to 3,096 s each on 32 vCPUs (AMD EPYC, Intel Xeon).", "a single point by RPBE at the final settings, in VASP, 6 runs (96 atoms): 925 to 2,415 s each on 32 vCPUs (AMD EPYC, Intel Xeon)."]}